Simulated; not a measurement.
{"formula": "Rb2ZrSi2O7", "space_group": "P2_1/m", "property": "Bader charges", "method": {"name": "r²SCAN, with Bader's analysis of the density", "program": "our DFT code", "known_error": "In our tests on over 100 crystals, our DFT code's and VASP's mean charges of an element differed by 0.01 e in the median, and by about 0.3 e at most, in perchlorates, where our DFT code's match a calculation with all the electrons."}, "notes": ["Sites are numbered by element in the order of the structure's list, and are given only where an element's atoms differ by 0.05 e or more.", "A Bader charge is not an oxidation state: in a salt it's usually smaller, and in an alloy it also counts how the atoms share the space.", "Our own script averages the atoms' charges, and gives any maximum of the density on a bond between two like atoms of a non-metal or metalloid to those atoms.", "The remaining notes are on the crystal's structure and ground state.", "The gap in r²SCAN is typically 20 to 30% too narrow, by our tests."], "structure": {"cell": {"a": 7.225, "b": 5.653, "c": 9.051, "beta": 107.55}, "sites": [["Rb", "2e", 0.1861, 0.25, 0.0431], ["Rb", "2e", 0.3035, 0.25, 0.4697], ["Zr", "2e", 0.7712, 0.25, 0.2384], ["Si", "2e", 0.5684, 0.25, 0.8251], ["Si", "2e", 0.904, 0.25, 0.6666], ["O", "2e", 0.6886, 0.25, 0.6956], ["O", "2e", 0.7236, 0.25, 0.9961], ["O", "2e", 0.8497, 0.25, 0.4794], ["O", "4f", 0.0151, 0.0123, 0.7457], ["O", "4f", 0.4376, 0.0122, 0.7871]], "relaxed_in": "r²SCAN", "starting_structure": "a guess, made by putting other elements into another crystal's structure, and relaxing or resizing it with learned potentials"}, "values": {"mean_charges_e": {"Rb": 0.87, "Zr": 2.78, "Si": 3.32, "O": -1.59}, "charges_of_unlike_sites_e": {"O1": -1.7, "O2": -1.58, "O3": -1.57, "O4": -1.58, "O5": -1.57}, "mean_basin_volumes_Å3": {"Rb": 24.0, "Zr": 10.1, "Si": 2.8, "O": 16.1}}, "ground_state": {"method": "r²SCAN", "program": "our DFT code", "energy_above_hull_meV_per_atom": 0, "magnetic_order": "none"}, "run_times": {"this_property": ["Our DFT code, r²SCAN single point with Bader charges (24 atoms, 120 k-points): 17 s on 16 vCPUs (Intel Xeon)."]}}